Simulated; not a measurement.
{"series": "The size of Pd on a site of In in crystals with a gap, at the charge +1", "what_changes": "the host", "about": "These values are gathered from the members' own records, and the series may have further members that aren't given here. A pair of members is compared in the methods that have both. The methods disagree on it if two put it in opposite orders, each by more than any stated margin, and it's otherwise too close to tell if one is within that margin. Signs are counted likewise. A percentage is null where the mean size is within the margin. Agreement between methods doesn't show that they're right.", "quantities": [{"quantity": "the relaxation volume with the Fermi level tied to the conduction band's edge, in Å³", "methods_and_checks": ["Plane-wave PAW DFT, from supercells' stresses, with each method on its own lattice. Against measurements, and as a share of their mean size, HSE06 missed the volumes of 12 dopants in Si, Ge, GaAs and diamond by 20% on average, the pressure shifts of 16 levels in Si, Ge, GaAs and InP by 19%, and the traceless dipoles of 6 defects in Si and diamond by 26%, with every clear sign right. Most of those levels' shifts are largely the band's own. No other host was checked, and so no oxide or nitride."], "members": [{"member": "bixbyite In2O3", "HSE06": -0.7, "DD-r²SCAN": -0.7, "r²SCAN": -0.4}, {"member": "zinc-blende InP", "note": "The search met a lower arrangement of the same atoms, as another defect or with the host rebuilt, so this one is only metastable.", "HSE06": 2.1, "DD-r²SCAN": 1.9, "r²SCAN": 1.3}], "agreement": {"margin": 0.7, "all methods": {"on_each_member's_sign": {"agree": 1, "disagree": 0, "too_close_to_tell": 1}, "on_each_pair's_order": {"agree": 1, "disagree": 0}}, "DD-r²SCAN against HSE06": {"on_each_member's_sign": {"agree": 1, "disagree": 0, "too_close_to_tell": 1}, "on_each_pair's_order": {"agree": 1, "disagree": 0}, "mean_difference": -0.1, "mean_absolute_difference_as_percent_of_the_mean_size": 7.1, "mean_absolute_difference_in_changes_between_members_as_percent_of_their_mean_size": 7.1}, "r²SCAN against HSE06": {"on_each_member's_sign": {"agree": 1, "disagree": 0, "too_close_to_tell": 1}, "on_each_pair's_order": {"agree": 1, "disagree": 0}, "mean_difference": -0.25, "mean_absolute_difference_as_percent_of_the_mean_size": 39.3, "mean_absolute_difference_in_changes_between_members_as_percent_of_their_mean_size": 39.3}}}]}